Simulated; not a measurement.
{"formula": "BaGdF5", "space_group": "C2/c", "property": "magnetic ground state among collinear orders", "method": {"name": "r²SCAN", "program": "dft", "known_error": "On compounds whose moments are Gd's in our tests, it told rightly whether a magnet has a net moment or is an antiferromagnet in 74 of 88, and gave a net moment to 14 of the 68 antiferromagnets. Its competing phases and elements may have used any of our builds. Put on one zero, their energies agreed within 0.13 meV per atom in nine of ten, but about one magnetic run in fifty ended in another state."}, "notes": ["The moments are spins alone, and a site's is that within a sphere whose radius is about 0.4 of its atom's shortest bond.", "The gap of a halide in r²SCAN is typically 25 to 35% too narrow, by our tests."], "caution": "Some of these results are doubtful; see the notes after them.", "values": {"magnetic_order": "ferromagnetic", "kind_of_order_is_decided_in_this_method": false, "net_moment_μB_per_formula_unit": 7.0, "magnetisation_T": 0.76, "site_moments_μB": {"Gd": 6.87}, "list_of_orders": [{"order": "spins opposed in none of the Gd–Gd pairs at 3.84 Å, all at 4.45 Å and half at 6.78 Å", "energy_meV_per_magnetic_atom": -0.1}, {"order": "spins opposed in half of the Gd–Gd pairs at 3.84 Å, all at 4.45 Å and all at 6.78 Å", "energy_meV_per_magnetic_atom": -0.1}, {"order": "spins opposed in half of the Gd–Gd pairs at 3.84 Å, all at 4.45 Å and none at 6.78 Å", "energy_meV_per_magnetic_atom": -0.1}, {"order": "spins opposed in all of the Gd–Gd pairs at 3.84 Å, all at 4.45 Å and half at 6.78 Å", "energy_meV_per_magnetic_atom": -0.1}, {"order": "parallel spins", "energy_meV_per_magnetic_atom": 0}]}, "structure": {"cell": {"a": 4.453, "b": 16.323, "c": 5.929, "beta": 92.72}, "sites": [["Ba", "4e", 0, 0.1738, 0.25], ["Gd", "4e", 0, 0.4255, 0.25], ["F", "4e", 0, 0.8798, 0.25], ["F", "8f", 0.0107, 0.3145, 0.008], ["F", "8f", 0.2291, 0.4642, 0.5956]], "relaxed_in": "r²SCAN", "starting_structure": "a guess, made by putting other elements into another crystal's structure, and relaxing or resizing it with learned potentials"}, "ground_state": {"method": "r²SCAN", "program": "dft", "energy_above_hull_meV_per_atom": 0}, "notes_on_the_results": {"notes": ["By their coarse meshes of k-points, the list's energies can be several meV off.", "The lowest orders that were compared lie within 1 meV per magnetic atom of each other, so in this method the crystal would order only below about 10 K, if at all, unless other pairs of spins couple more strongly.", "The magnetic order is undecided, since the lowest states are too close to rank with confidence. One of them has opposed spins and no net moment, and the values are for another. The pairs that F bridges at over 140° are Gd–F–Gd at 4.45 Å (143°).", "This is the lowest state found from nine collinear starts. The list's distances and energies, per Gd, are from rougher runs with fewer k-points, on the structure relaxed from parallel spins. The differences below zero are too small for those runs to tell, and the lowest had no final run. The gap depends on the order: in r²SCAN and on the same k-points, another state, with opposed spins and no net moment, has a gap that is 0.09 eV wider. The list leaves out further states, from 0.0 up."]}}